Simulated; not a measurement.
{"formula": "ScRh3Sb2", "space_group": "C2/m", "property": "Bader charges", "method": {"name": "r²SCAN, with Bader's analysis of the density", "program": "our DFT code", "known_error": "In our tests on over 100 crystals, our DFT code's and VASP's mean charges of an element differed by 0.01 e in the median, and by about 0.3 e at most, in perchlorates, where our DFT code's match a calculation with all the electrons."}, "notes": ["Sites are numbered by element in the order of the structure's list, and are given only where an element's atoms differ by 0.05 e or more.", "A Bader charge is not an oxidation state: in a salt it's usually smaller, and in an alloy it also counts how the atoms share the space.", "Our own script averages the atoms' charges, and gives any maximum of the density on a bond between two like atoms of a non-metal or metalloid to those atoms.", "Electrons between the atoms, as in an electride, count as an atom's unless the density has a maximum there.", "The values leave out spin–orbit coupling."], "caution": "The crystal's structure or ground state is in some doubt; see the notes after the results.", "structure": {"cell": {"a": 18.146, "b": 4.167, "c": 9.352, "beta": 110.74}, "sites": [["Sc", "2a", 0, 0, 0], ["Sc", "4i", 0.1345, 0, 0.7043], ["Rh", "2d", 0, 0.5, 0.5], ["Rh", "4i", 0.035, 0, 0.3158], ["Rh", "4i", 0.2078, 0, 0.4068], ["Rh", "4i", 0.3089, 0, 0.0467], ["Rh", "4i", 0.3987, 0, 0.8387], ["Sb", "4i", 0.189, 0, 0.1269], ["Sb", "4i", 0.3621, 0, 0.5365], ["Sb", "4i", 0.4551, 0, 0.1904]], "relaxed_in": "r²SCAN", "starting_structure": "a guess, made by putting other elements into a known structure and scaling its cell"}, "values": {"mean_charges_e": {"Sc": 1.62, "Rh": -0.65, "Sb": 0.17}, "charges_of_unlike_sites_e": {"Rh1": -0.63, "Rh2": -0.65, "Rh3": -0.5, "Rh4": -0.84, "Rh5": -0.63, "Sb1": 0.33, "Sb2": 0.11, "Sb3": 0.05}, "mean_basin_volumes_Å3": {"Sc": 11.9, "Rh": 19.1, "Sb": 20.6}}, "ground_state": {"method": "r²SCAN", "program": "our DFT code", "energy_above_hull_meV_per_atom": 122, "magnetic_order": "none"}, "notes_on_the_results": {"notes": ["The remaining notes are on the crystal's structure and ground state.", "The crystal's relaxation moved far from the starting structure."]}, "run_times": {"this_property": ["Our DFT code, r²SCAN single point with Bader charges (18 atoms, 288 k-points): 48 s on 16 vCPUs (Intel Xeon)."]}}